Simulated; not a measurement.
{"material": "P6₃/mmc Pt₂B(0001) on R-3m La₂GeI₂(0001)", "family": "metals on semiconductors and insulators", "design": {"substrate": "La2GeI2", "film": "Pt2B", "fit": 1}, "method": "One abrupt interface between two stoichiometric slabs in vacuum, at 0 K, with the film strained to the substrate. Indices are on the axes of each space group's standard setting. Each crystal was relaxed beforehand in r²SCAN+rVV10 in VASP. The learned potential PET-MAD ranked its faces and endings, and with D3 chose the arrangement, and but for magnetic metals and some other magnets set the film's thinning and inner displacements and each slab's far face, which DFT holds as they are. r²SCAN+rVV10 in our DFT code (PAW, 480 eV, dipole correction) relaxed up to 6 Å on each side of the interface, and the same atoms of each slab alone, for up to three pairs of endings. The values are those of the pair with the highest work of separation less the cost of its two cuts, which is the potential's less what the bare slabs gain in DFT. Band edges are those of the unstrained bulk crystals in HSE06, plus any spin–orbit shift from r²SCAN in VASP, lined up by the atoms' potentials in each slab's middle, and followed to the interface along any field there.", "check_against_measurements": {"summary": "The barriers were compared with published measurements on 249 pairs, whatever face was measured and with a pair's two barriers related by its measured gap, and were 0.45 eV off for electrons and 0.53 for holes (root mean square), with the largest misses on wide gaps. Their differences between two substrates under one metal beat predicting none, though for electrons only narrowly without the gaps of over 5 eV, but those between two metals on one substrate didn't: they were 0.44 eV off against 0.38, though 70% of those measured at 0.2 eV or more had the right sign. The works were compared with those of 62 pairs, mostly from liquid drops on ceramics or glass and then raised by 28% (the median by which the solid metals' calculated surface energies exceed their liquids' measured surface tensions), and were 0.76 J/m² too high on average, most of all on nitrides, SiC and diamond, and their differences were worse than predicting none (1.04 against 0.54 J/m²). The dipole is unchecked. Where two metals' barriers were calculated to differ by 0.65 eV or more, the measured difference was typically a third of that, so a ranking of metals is the calculation's, and may not hold in real contacts. The 25 electron barriers that were calculated at 0.6 eV or less, with 1.5 eV or more for holes, were 0.5 eV too low on average. About a fifth of the library was added after this comparison: most of its magnets, ordered alloys and semimetals, every crystal of over 24 atoms, and those with Pr, Nd or a noble gas. Eleven electron barriers with those metals, seven of them Cr's, were then 0.77 eV off, or 0.43 without Cr on BN, which was 2.2 eV too low. Three more were stopped unfinished.", "properties": {"electron barrier": {"bar": "missed, with an error in a change of substrate of 0.63 eV, against a bar of 0.40 and 1.31 for predicting no change", "least_change_taken_as_resolved": "0.65 eV"}, "hole barrier": {"bar": "missed, with an error in a change of substrate of 0.80 eV, against a bar of 0.40 and 1.71 for predicting no change", "least_change_taken_as_resolved": "0.8 eV"}}, "failed": {"a barrier's change between two metals on one substrate": "an error of 0.44 eV, against a bar of 0.40 and 0.38 for predicting no change", "work of separation": "an error in a change of 1.04 J/m², against a bar of 0.45 and 0.54 for predicting no change"}}, "known_limit": "Against measurements of liquid metals on crystals with a gap, this method's works of separation did worse than predicting no change. They are those of ideal, clean faces, and can be many times the measured ones, above all on diamond, SiC and nitrides. Our DFT code often warns that a k-mesh, which is shifted off Γ, lacks the crystal's symmetry. For 107 bulk crystals with that warning, the HSE06 gaps were within 0.1 eV of VASP's. Its effect on the slabs is untested.", "warnings": ["Nothing tests how far the two crystals would react in time, or whether this interface could be grown. Other faces, endings or oxygen contents can give very different values."], "caution": "Some of these results are doubtful; see the notes after them.", "substrate": {"formula": "La2GeI2", "space_group": "R-3m", "lattice_lengths_A": [4.477, 4.477, 32.445], "face": "(0001)", "cells_in_the_ending": 1, "outer_planes_before_relaxing": "I, La at 2.1 Å", "on_the_relaxed_bare_face": "each element's outermost atom lies at a depth of 0.0 Å for I, 2.1 Å for La and 3.8 Å for Ge", "hse06_gap_eV": 0.64, "r2scan_rvv10_gap_without_spin_orbit_coupling_eV": 0.61, "spin_orbit_coupling_included": true, "bare_ionisation_energy_eV": 5.1, "bare_electron_affinity_eV": 4.47}, "film": {"formula": "Pt2B", "space_group": "P6_3/mmc", "lattice_lengths_A": [2.923, 2.923, 10.326], "face": "(0001)", "cells_in_the_ending": 1, "outer_planes_before_relaxing": "Pt, B at 1.4 Å, Pt at 2.8 Å", "on_the_relaxed_bare_face": "each element's outermost atom lies at a depth of 0.0 Å for Pt and 1.4 Å for B", "note": "The lattice lengths are the unstrained crystal's, and the bare levels the strained film's.", "bare_work_function_eV": 5.42}, "fit": "7 cells of Pt₂B(0001) on 3 of La₂GeI₂(0001), with [5-4-10] along [10-10], in 52.1 Å² and 108 atoms; the film is strained by +0.3% and +0.3% in the plane and −0.1% along its normal", "values": {"electron_barrier_eV": 0.01, "hole_barrier_eV": 0.62, "work_of_separation_J_per_m2": 0.5, "shortest_distance_across_A": 2.78, "interface_dipole_eV": 0.94}, "standard_errors": {"electron_barrier_eV": 0.2, "hole_barrier_eV": 0.2, "interface_dipole_eV": 0.2}, "definitions": {"electron_barrier_eV": "The substrate's conduction edge less the Fermi level.", "hole_barrier_eV": "The Fermi level less the substrate's valence edge.", "work_of_separation_J_per_m2": "The energy to part the interface into two relaxed slabs, with the film still strained.", "shortest_distance_across_A": "The shortest distance between an atom of the substrate and one of the film.", "interface_dipole_eV": "How far joining raises the film's levels against the substrate's, from where a common vacuum level puts them.", "standard_errors": "Rough allowances for tied endings, a field in a slab, charge in r²SCAN's bands or a semimetal's gap on the k-mesh. They aren't statistical, and leave out the method's own error."}, "search": ["the learned potential PET-MAD, with D3's dispersion, relaxed 32 placings, and has a work of separation of 0.49 J/m² for this one", "La₂GeI₂ ends, before relaxing and in one cell of its face, in I, La at 2.1 Å", "Pt₂B ends, before relaxing and in one cell of its face, in Pt, B at 1.4 Å, Pt at 2.8 Å"], "other_endings": [], "bonding": "shortest distance across 2.78 Å (Pt–I, the film's atom first); contacts within 1.17 times their covalent radii and 0.7 Å of both atoms' shortest: Pt–I 1.9 per nm² at 2.78 Å", "structure": {"cell_A": [[0.0, 7.755, 0.0], [-6.716, -3.877, 0.0], [0.0, 0.0, 60.48]], "symbols": "I La Ge La I I La Ge La I I La Ge La I I La Ge La I I La Ge La I I La Ge La I I La Ge La I I La Ge La I I La Ge La I Pt B Pt Pt B Pt Pt B Pt Pt B Pt Pt B Pt Pt B Pt Pt B Pt Pt B Pt Pt B Pt Pt B Pt Pt B Pt Pt B Pt Pt B Pt Pt B Pt Pt B Pt Pt B Pt Pt B Pt Pt B Pt Pt B Pt Pt B Pt Pt B Pt", "substrate_atoms": 45, "positions_from_the_learned_potential_A": [[-2.24, 3.88, 7.67], [-2.24, 1.29, 9.74], [-4.48, 2.59, 11.41], [-2.24, 3.88, 13.1], [-2.24, 1.29, 15.16], [-4.48, 2.58, 18.5], [-4.48, 0.0, 20.57], [-2.24, 1.29, 22.24], [-4.48, 2.58, 23.92], [-4.48, 0.0, 25.98], [-2.24, 1.29, 29.32], [-4.48, 2.58, 31.38], [-4.48, 0.0, 33.07], [-2.23, 1.29, 34.71], [-4.48, 2.57, 36.81], [-4.48, 0.01, 7.67], [-4.48, -2.58, 9.74], [-0.0, 2.59, 11.41], [-4.48, -0.0, 13.1], [-4.48, 5.17, 15.16], [-0.0, 2.58, 18.5], [-6.72, 3.88, 20.57], [-4.48, 5.17, 22.24], [-0.0, 2.58, 23.92], [-6.72, 3.88, 25.98], [-4.48, 5.17, 29.32], [-6.72, -1.29, 31.38], [-6.72, 3.87, 33.07], [-4.48, -2.58, 34.71], [-6.71, -1.3, 36.85], [-0.0, 0.01, 7.67], [-0.0, 5.17, 9.74], [-2.24, -1.29, 11.41], [-0.0, 7.75, 13.1], [-6.72, 1.29, 15.16], [-2.24, 6.46, 18.5], [-2.24, 3.88, 20.57], [-6.72, 1.29, 22.24], [-2.24, 6.46, 23.92], [-2.24, 3.88, 25.98], [-0.0, 5.17, 29.32], [-2.24, 6.46, 31.38], [-2.24, 3.87, 33.07], [-0.01, 5.17, 34.7], [-2.24, 6.46, 36.82], [-5.42, -0.25, 52.81], [-4.15, 0.86, 51.48], [-5.43, -0.25, 50.03], [-4.15, 0.87, 47.66], [-5.43, -0.24, 46.28], [-4.15, 0.87, 44.89], [-5.44, -0.25, 42.53], [-4.15, 0.86, 41.07], [-5.41, -0.24, 39.75], [-2.55, 0.31, 52.81], [-1.27, 1.41, 51.48], [-2.55, 0.31, 50.03], [-1.27, 1.42, 47.66], [-2.55, 0.31, 46.28], [-1.27, 1.42, 44.89], [-2.56, 0.3, 42.54], [-1.28, 1.42, 41.1], [-2.55, 0.33, 39.75], [-3.51, 5.29, 52.81], [-2.23, 6.4, 51.48], [-3.51, 5.29, 50.03], [-2.23, 6.41, 47.66], [-3.51, 5.3, 46.28], [-2.23, 6.41, 44.89], [-3.51, 5.29, 42.54], [-2.24, 6.4, 41.1], [-3.53, 5.3, 39.76], [-6.38, -3.02, 52.81], [-5.11, -1.91, 51.48], [-6.39, -3.01, 50.03], [-5.11, -1.9, 47.66], [-6.39, -3.01, 46.28], [-5.11, -1.9, 44.89], [-6.39, -3.01, 42.54], [-5.12, -1.91, 41.1], [-6.4, -3.04, 39.76], [-0.63, 5.85, 52.81], [-6.07, 3.08, 51.48], [-0.63, 5.85, 50.03], [-6.07, 3.08, 47.66], [-0.63, 5.85, 46.28], [-6.07, 3.08, 44.89], [-0.64, 5.85, 42.54], [-6.08, 3.08, 41.07], [-0.63, 5.84, 39.75], [-1.59, 3.08, 52.81], [-0.31, 4.18, 51.48], [-1.59, 3.08, 50.03], [-0.31, 4.19, 47.66], [-1.59, 3.08, 46.28], [-0.31, 4.19, 44.89], [-1.59, 3.07, 42.53], [-0.31, 4.19, 41.1], [-1.61, 3.1, 39.75], [-4.46, 2.52, 52.81], [-3.19, 3.63, 51.48], [-4.47, 2.52, 50.03], [-3.19, 3.64, 47.66], [-4.47, 2.53, 46.28], [-3.19, 3.64, 44.89], [-4.48, 2.52, 42.47], [-3.19, 3.64, 41.08], [-4.48, 2.53, 39.66]], "relaxed_positions_A": [[-2.24, 3.88, 7.67], [-2.24, 1.29, 9.74], [-4.48, 2.59, 11.41], [-2.24, 3.88, 13.1], [-2.24, 1.29, 15.16], [-4.48, 2.58, 18.5], [-4.48, 0.0, 20.57], [-2.24, 1.29, 22.24], [-4.48, 2.58, 23.92], [-4.48, 0.0, 25.98], [-2.24, 1.29, 29.32], [-4.48, 2.58, 31.38], [-4.48, 0.0, 33.07], [-2.23, 1.29, 34.72], [-4.48, 2.58, 36.81], [-4.48, 0.01, 7.67], [-4.48, -2.58, 9.74], [-0.0, 2.59, 11.41], [-4.48, 0.0, 13.1], [-4.48, 5.17, 15.16], [0.0, 2.58, 18.5], [-6.72, 3.88, 20.57], [-4.48, 5.17, 22.24], [0.0, 2.58, 23.92], [-6.72, 3.88, 25.98], [-4.48, 5.17, 29.32], [-6.72, -1.29, 31.38], [-6.71, 3.88, 33.07], [-4.48, -2.57, 34.73], [-6.72, -1.29, 36.86], [-0.0, 0.01, 7.67], [-0.0, 5.17, 9.74], [-2.24, -1.29, 11.41], [0.0, 7.75, 13.1], [-6.72, 1.29, 15.16], [-2.24, 6.46, 18.5], [-2.24, 3.88, 20.57], [-6.72, 1.29, 22.24], [-2.24, 6.46, 23.92], [-2.24, 3.88, 25.98], [0.0, 5.17, 29.32], [-2.24, 6.46, 31.38], [-2.24, 3.88, 33.07], [-0.01, 5.16, 34.72], [-2.24, 6.47, 36.8], [-5.44, -0.24, 52.78], [-4.16, 0.87, 51.44], [-5.44, -0.23, 49.99], [-4.16, 0.88, 47.62], [-5.44, -0.23, 46.24], [-4.16, 0.88, 44.86], [-5.46, -0.25, 42.51], [-4.14, 0.85, 41.04], [-5.39, -0.24, 39.72], [-2.56, 0.32, 52.78], [-1.28, 1.42, 51.44], [-2.57, 0.32, 49.99], [-1.29, 1.43, 47.62], [-2.57, 0.32, 46.24], [-1.29, 1.43, 44.86], [-2.57, 0.28, 42.5], [-1.28, 1.42, 41.08], [-2.54, 0.34, 39.7], [-3.52, 5.3, 52.78], [-2.24, 6.41, 51.44], [-3.53, 5.31, 49.99], [-2.25, 6.42, 47.62], [-3.52, 5.31, 46.24], [-2.24, 6.42, 44.86], [-3.5, 5.29, 42.5], [-2.23, 6.4, 41.03], [-3.55, 5.3, 39.71], [-6.4, -3.01, 52.78], [-5.12, -1.9, 51.44], [-6.4, -3.0, 49.99], [-5.12, -1.89, 47.62], [-6.4, -3.0, 46.24], [-5.12, -1.89, 44.86], [-6.39, -3.0, 42.52], [-5.12, -1.91, 41.08], [-6.41, -3.05, 39.73], [-0.64, 5.86, 52.78], [-6.08, 3.09, 51.44], [-0.65, 5.86, 49.99], [-6.08, 3.09, 47.62], [-0.65, 5.86, 46.24], [-6.08, 3.09, 44.86], [-0.65, 5.86, 42.51], [-6.1, 3.08, 41.05], [-0.62, 5.82, 39.71], [-1.6, 3.09, 52.78], [-0.32, 4.19, 51.44], [-1.61, 3.09, 49.99], [-0.33, 4.2, 47.62], [-1.61, 3.09, 46.24], [-0.33, 4.2, 44.86], [-1.58, 3.06, 42.52], [-0.31, 4.19, 41.08], [-1.62, 3.11, 39.72], [-4.48, 2.53, 52.78], [-3.2, 3.64, 51.44], [-4.49, 2.54, 49.99], [-3.2, 3.65, 47.62], [-4.48, 2.54, 46.24], [-3.2, 3.65, 44.86], [-4.47, 2.52, 42.37], [-3.18, 3.65, 41.05], [-4.48, 2.52, 39.59]], "largest_force_eV_per_A": 0.073}, "notes_on_the_results": {"warnings": ["The Fermi level has reached r²SCAN's own conduction band, whose carriers hold it back, so the barriers are less sure. The edges are read just behind the relaxed atoms."]}, "run_times": ["structure search with the learned potential PET-MAD and D3 (108 atoms): 90 s on 16 vCPUs (AMD EPYC).", "r²SCAN+rVV10 potentials and edges of a bulk crystal in our DFT code (5 atoms): 5 s on 16 vCPUs (AMD EPYC).", "HSE06 band edges of a bulk crystal in our DFT code (5 atoms): 9 s on 16 vCPUs (AMD EPYC).", "r²SCAN+rVV10 relaxation of a slab in our DFT code, 3 runs (45 to 108 atoms): 73 to 511 s each on 16 vCPUs (Intel Xeon).", "r²SCAN+rVV10 single point of a slab in our DFT code (108 atoms): 247 s on 60 vCPUs (Intel Xeon).", "r²SCAN+rVV10 single point of a slab in our DFT code, 2 runs (45 to 63 atoms): 124 to 134 s each on 16 vCPUs (Intel Xeon)."]}